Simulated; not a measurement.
{"formula": "InMo2O7F", "space_group": "P2/c", "property": "band gap", "method": {"name": "HSE06, without phonons or spin–orbit coupling, but for the values that name the coupling", "program": "dft", "known_error": "In our tests on 25 oxides of early transition metals to which it gave 2 to 4 eV, HSE06 missed the measured gap, mostly an edge of absorption, by 0.4 eV on average, and was usually too wide."}, "notes": ["HSE06's band edges were sought on its k-mesh, at points where the ground state's bands lie at or near their edges, and where its own levels pointed to a narrower gap. So a place that symmetry doesn't fix is usually taken from those bands, and is only rough.", "Coordinates of k are in the reciprocal axes of the conventional cell."], "structure": {"cell": {"a": 4.138, "b": 6.387, "c": 11.281, "beta": 90.42}, "sites": [["In", "2e", 0, 0.2086, 0.25], ["Mo", "4g", 0.0946, 0.3226, 0.5934], ["O", "2e", 0, 0.5592, 0.25], ["O", "4g", 0.0018, 0.3489, 0.0675], ["O", "4g", 0.0142, 0.0637, 0.6311], ["O", "4g", 0.4934, 0.3356, 0.9038], ["F", "2f", 0.5, 0.2079, 0.25]], "relaxed_in": "r²SCAN", "starting_structure": "a guess, made by putting other elements into another crystal's structure, and relaxing or resizing it with learned potentials"}, "values": {"band_gap_eV": 3.85, "gap_type": "indirect", "valence_top_at": "zone-boundary point k = (0.5, 0.5, 0)", "conduction_bottom_at": "zone-boundary point k = (0, 0.5, 0)", "least_direct_gap_eV": 4.4, "least_direct_gap_at": "near k = (0, 0.45, 0)", "band_gap_with_spin_orbit_eV": 3.85}, "ground_state": {"method": "r²SCAN", "program": "dft", "energy_above_hull_meV_per_atom": 0, "band_gap_eV": 2.85, "magnetic_order": "none"}, "notes_on_the_results": {"notes": ["Spin–orbit coupling doesn't change the gap in r²SCAN on this structure, and so is taken not to change HSE06's."]}, "run_times": {"this_property": ["HSE06 single point with band energies, 2 runs (22 atoms, 30 k-points): 30 s (bands at 1 k-point) and 34 s (bands at 6 k-points) on 16 vCPUs (AMD EPYC).", "r²SCAN+SOC single point with band energies (22 atoms, 30 k-points, with a search for the band edges over many further k-points): 20 s on 16 vCPUs (AMD EPYC).", "Together these used 22 vCPU-minutes.", "Of these, the runs added for a study of the band edges with spin–orbit coupling (methods run: r²SCAN+SOC) used 5.3 vCPU-minutes.", "A calculation may also rest on runs that weren't added for it."]}}